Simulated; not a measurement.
{"subject": "Diffusion of N as an interstitial along the coincidence interface of tetragonal MoSi2(110) with Si-terminated 3C-SiC(111)", "series": ["Interstitials diffusing along the coincidence interface of tetragonal MoSi2(110) with Si-terminated 3C-SiC(111), in which the moving element changes", "Diffusion of N as an interstitial along interfaces of MoSi2 (C11b), in which the liner or cap changes"], "method": "Plane-wave PAW r²SCAN, at a cutoff of 510 eV, with no spin–orbit coupling, zero-point energy, tunnelling or entropy. The periodic cell has 144 sites and one defect, 9.0 Å from its images. Its size is fixed, as are the atoms at its second interface, 13.5 Å away through the MoSi2 and 10.5 Å on the other side. The perfect crystal's cell has 81 sites, and meshes that are about as dense. The perfect crystal's lowest form was also relaxed in r²SCAN in a cell of 432 sites. That changes its lowest energy by -0.02 eV in r²SCAN, -0.02 eV in PBEsol and -0.03 eV in RPBE, and the segregation energies count from there. The perfect crystal's barriers are still the smaller cell's. A learned potential proposed the defect's forms and the hops between them, some of several atoms at once, from 4.5 Å into the MoSi2, where heights are negative, to 1.0 Å beyond the interface. The guest wasn't tried on the sites of the SiC or inside that, where it may lie lower. An optimiser of ours then relaxed on r²SCAN's forces the forms that might be lowest, and the forms and saddles of the lowest routes, aiming at 0.03 eV/Å, on 6 k-points and with a Gaussian smearing of 0.25 eV. Those runs had no spin. Hops in which atoms pass from site to site in a ring round the cell, or that take an antisite about half its width from the rest of the defect, were left out. Each relaxed hop was traced from end to end, in steps that move no atom by more than about 1 Å, so a short one may have no points but its ends and its top. No frequencies were calculated. Each energy is a single point on 35 k-points, with a search for lower electronic states, extrapolated from a smearing of 0.15 eV. There the program solves a few k-points and interpolates to the rest, and the search's trials take a coarser mesh. The other methods are such single points on r²SCAN's deciding structures, on 35 k-points, scaled to their own volume of MoSi2: PBEsol (480 eV, lengths × 0.9978) and RPBE (480 eV, lengths × 1.0101). Lengths, charges and moments are r²SCAN's. A route is a chain of hops that carries N on without end, at least partly along the named direction, and its migration barrier is its highest point over that defect's lowest form. Each migration barrier counts from the lowest state in its own cell, so where the interface binds the mover it can have a higher one than the crystal and still carry more.", "known_errors": "In random cases without a gap, a second search, twice as hard and on another potential, changed the easiest direction's value by 0.03 eV on average (2% of the mean value), and by over 0.1 eV in 4 of 32, and the other direction's by 0.02 eV on average (1% of the mean value), and by over 0.1 eV in 3 of 32. In tests, mostly of metals' grain boundaries, a new search in a cell of about twice the area changed the easiest direction's value by 0.15 eV on average (8% of the mean value), and by over 0.1 eV in 7 of 12, and the other direction's by 0.13 eV on average (6% of the mean value), and by over 0.1 eV in 3 of 11. One ordered boundary or interface at 0 K isn't a real one, which is more disordered and has many routes. In MoSi2 and WSi2 a defect's energy can converge slowly with the cell's size. So a weak binding's sign may differ at a lower coverage. ", "lab_check": "This sort missed its lab check, of activation energies along wires' interfaces. Differences between liners or caps were off by 0.39 eV, or 128% of their measured size. Real liners and caps are often amorphous, and ours are crystals.", "clean_interface": {"method": "r²SCAN", "surface_cells_of_wire_and_partner": [4, 9], "angle_between_their_shortest_lattice_vectors_deg": 0.1, "wire_strain_percent": 0, "partner_principal_strains_percent": [-2.0, -2.3], "wire_thickness_A": 13.5, "partner_thickness_A": 10.5, "wire_atoms_in_a_full_layer": 12, "wire_atoms_added_at_the_interface": 0, "wires_outer_layers": [{"atoms": 12, "spacing_from_the_partners_first_layer_A": 2.42}], "pairs_across_the_interface": {"Mo-C": {"shortest_A": 3.04}, "Mo-Si": {"shortest_A": 2.52, "within_3.18_A": {"pairs_per_nm2": 9.9, "mean_A": 2.78}}, "Si-C": {"shortest_A": 3.09}, "Si-Si": {"shortest_A": 2.34, "within_2.66_A": {"pairs_per_nm2": 2.8, "mean_A": 2.4}}}, "work_of_separation_J_m2": 3.28, "work_of_parting_one_layer_within_the_wire_J_m2": 4.05, "found_by": "learned potentials' searches over translations and the number of the wire's formula units, with the lowest forms relaxed in r²SCAN. The orientation and termination were chosen, and the interface was kept sharp."}, "doubts": ["Some of these results are doubtful; see the notes after them."], "in_the_perfect_crystal": [{"defect": "N as an interstitial", "searched": {"PET-MAD": {"starts": 30, "forms": 3, "paths": 164}, "r²SCAN": {"forms": 2, "paths": 9, "further_tops_looked_at": 11}}, "forms": [{"form": "A", "N": {"neighbours_A": {"Si": [1.75, 1.76], "Mo": [2.05, 2.05]}, "next_atom_beyond_those_A": 2.48, "Voronoi_volume_A3": 8.5, "Bader_charge_e": -2.16}, "over_the_lowest_form_eV": {"r²SCAN": 0.0}}, {"form": "B", "N": {"neighbours_A": {"Si": [1.72, 1.72], "Mo": [1.97]}, "next_atom_beyond_those_A": 2.34, "Voronoi_volume_A3": 9.6, "Bader_charge_e": -2.12}, "over_the_lowest_form_eV": {"r²SCAN": 0.49}}], "main_hops": [{"hop": 1, "between_forms": ["B", "B"], "atoms_that_move_A": [["N", 0.82]], "N_at_the_top": {"neighbours_A": {"Si": [1.72, 1.72], "Mo": [2.03, 2.03]}, "next_atom_beyond_those_A": 2.87, "Voronoi_volume_A3": 9.4, "Bader_charge_e": -2.11}, "top_over_its_two_ends_eV": {"r²SCAN": [0.21, 0.21]}, "top_over_the_lowest_form_eV": {"r²SCAN": 0.7}}, {"hop": 2, "between_forms": ["A", "B"], "atoms_that_move_A": [["N", 1.56]], "N_at_the_top": {"neighbours_A": {"Si": [1.73, 1.89], "Mo": [1.97, 1.97]}, "next_atom_beyond_those_A": 2.48, "Voronoi_volume_A3": 9.0, "Bader_charge_e": -2.01}, "top_over_its_two_ends_eV": {"r²SCAN": [0.96, 0.47]}, "top_over_the_lowest_form_eV": {"r²SCAN": 0.96}}], "lowest_route_in_any_direction": {"hops_in_a_repeat": 3, "repeat_A": 3.2, "highest_hop": 2, "migration_barrier_eV": {"r²SCAN": 0.96, "PBEsol": 0.94, "RPBE": 0.87}}}], "at_the_interface": [{"defect": "N as an interstitial", "searched": {"PET-MAD": {"starts": 224, "forms": 73, "paths": 215}, "r²SCAN": {"forms": 9, "paths": 11, "further_tops_looked_at": 5}}, "forms": [{"form": "A", "N": {"height_A": -0.45, "neighbours_A": {"Si": [1.77, 1.78, 1.81]}, "next_atom_beyond_those_A": 2.44, "Voronoi_volume_A3": 10.4, "Bader_charge_e": -2.29}, "over_the_lowest_form_eV": {"r²SCAN": 0.0}}, {"form": "B", "N": {"height_A": -0.32, "neighbours_A": {"Si": [1.73, 1.77, 1.82]}, "next_atom_beyond_those_A": 2.46, "Voronoi_volume_A3": 10.5, "Bader_charge_e": -2.29}, "over_the_lowest_form_eV": {"r²SCAN": 0.43}}, {"form": "C", "N": {"height_A": -0.43, "neighbours_A": {"Si": [1.79, 1.79, 1.8]}, "next_atom_beyond_those_A": 2.4, "Voronoi_volume_A3": 10.4, "Bader_charge_e": -2.29}, "over_the_lowest_form_eV": {"r²SCAN": 0.59}}, {"form": "D", "N": {"height_A": -0.35, "neighbours_A": {"Si": [1.75, 1.84, 1.92]}, "next_atom_beyond_those_A": 2.38, "Voronoi_volume_A3": 10.1, "Bader_charge_e": -2.24}, "over_the_lowest_form_eV": {"r²SCAN": 0.81}}, {"form": "E", "N": {"height_A": -0.22, "neighbours_A": {"Si": [1.73, 1.78, 2.03]}, "next_atom_beyond_those_A": 2.41, "Voronoi_volume_A3": 10.2, "Bader_charge_e": -2.2}, "over_the_lowest_form_eV": {"r²SCAN": 0.95}}, {"form": "F", "N": {"height_A": -0.32, "neighbours_A": {"Si": [1.73, 1.88, 1.99]}, "next_atom_beyond_those_A": 2.39, "Voronoi_volume_A3": 10.0, "Bader_charge_e": -2.2}, "atoms_between_sites": ["N", "Si"], "over_the_lowest_form_eV": {"r²SCAN": 1.3}}, {"form": "G", "N": {"height_A": -0.26, "neighbours_A": {"Si": [1.72, 1.83, 1.86], "Mo": [2.03]}, "next_atom_beyond_those_A": 2.76, "Voronoi_volume_A3": 10.0, "Bader_charge_e": -2.27}, "over_the_lowest_form_eV": {"r²SCAN": 1.36}}, {"form": "H", "N": {"height_A": -0.31, "neighbours_A": {"Si": [1.77, 1.77, 1.91], "Mo": [2.03]}, "next_atom_beyond_those_A": 2.66, "Voronoi_volume_A3": 9.6, "Bader_charge_e": -2.25}, "over_the_lowest_form_eV": {"r²SCAN": 2.66}}], "main_hops": [{"hop": 1, "between_forms": ["D", "E"], "atoms_that_move_A": [["N", 1.54]], "N_at_the_top": {"height_A": -0.18, "neighbours_A": {"Si": [1.68, 1.71]}, "next_atom_beyond_those_A": 2.11, "Voronoi_volume_A3": 10.9, "Bader_charge_e": -2.01, "moment_muB": 0.22}, "top_over_its_two_ends_eV": {"r²SCAN": [0.83, 0.68]}, "top_over_the_lowest_form_eV": {"r²SCAN": 1.64}}, {"hop": 2, "between_forms": ["F", "G"], "atoms_that_move_A": [["N", 2.25]], "N_at_the_top": {"height_A": -0.32, "neighbours_A": {"Si": [1.76, 1.86, 1.88], "Mo": [2.1]}, "next_atom_beyond_those_A": 2.68, "Voronoi_volume_A3": 9.4, "Bader_charge_e": -2.24}, "top_over_its_two_ends_eV": {"r²SCAN": [0.75, 0.68]}, "top_over_the_lowest_form_eV": {"r²SCAN": 2.04}}, {"hop": 3, "between_forms": ["A", "E"], "atoms_that_move_A": [["N", 2.51]], "N_at_the_top": {"height_A": -0.04, "neighbours_A": {"Si": [1.75, 1.81]}, "next_atom_beyond_those_A": 2.09, "Voronoi_volume_A3": 9.7, "Bader_charge_e": -2.18}, "top_over_its_two_ends_eV": {"r²SCAN": [2.21, 1.25]}, "top_over_the_lowest_form_eV": {"r²SCAN": 2.21}}, {"hop": 4, "between_forms": ["D", "B"], "atoms_that_move_A": [["N", 2.45]], "N_at_the_top": {"height_A": -0.29, "neighbours_A": {"Si": [1.74, 1.83, 2.02], "Mo": [2.13]}, "next_atom_beyond_those_A": 2.57, "Voronoi_volume_A3": 9.7, "Bader_charge_e": -2.18}, "top_over_its_two_ends_eV": {"r²SCAN": [1.43, 1.81]}, "top_over_the_lowest_form_eV": {"r²SCAN": 2.24}}, {"hop": 5, "between_forms": ["A", "B"], "atoms_that_move_A": [["N", 2.56]], "N_at_the_top": {"height_A": -0.05, "neighbours_A": {"Si": [1.74, 1.84, 2.0], "Mo": [2.2]}, "next_atom_beyond_those_A": 2.47, "Voronoi_volume_A3": 9.3, "Bader_charge_e": -2.16, "moment_muB": 0.05}, "top_over_its_two_ends_eV": {"r²SCAN": [2.39, 1.96]}, "top_over_the_lowest_form_eV": {"r²SCAN": 2.39}}, {"hop": 6, "between_forms": ["C", "E"], "atoms_that_move_A": [["N", 2.46]], "N_at_the_top": {"height_A": -0.02, "neighbours_A": {"Si": [1.73, 1.74]}, "next_atom_beyond_those_A": 2.16, "Voronoi_volume_A3": 9.6, "Bader_charge_e": -2.15}, "top_over_its_two_ends_eV": {"r²SCAN": [1.96, 1.6]}, "top_over_the_lowest_form_eV": {"r²SCAN": 2.55}}, {"hop": 7, "between_forms": ["H", "C"], "atoms_that_move_A": [["N", 1.15], ["Si", 0.92]], "N_at_the_top": {"height_A": -0.31, "neighbours_A": {"Si": [1.77, 1.77, 1.91], "Mo": [2.03]}, "next_atom_beyond_those_A": 2.66, "Voronoi_volume_A3": 9.6, "Bader_charge_e": -2.25}, "top": "Its higher end, as no barrier was found between the two.", "top_over_its_two_ends_eV": {"r²SCAN": [0.0, 2.06]}, "top_over_the_lowest_form_eV": {"r²SCAN": 2.66}}, {"hop": 8, "between_forms": ["H", "G"], "atoms_that_move_A": [["N", 2.66]], "N_at_the_top": {"height_A": -0.02, "neighbours_A": {"Si": [1.73, 1.88, 1.94]}, "next_atom_beyond_those_A": 2.26, "Voronoi_volume_A3": 9.3, "Bader_charge_e": -2.16}, "top_over_its_two_ends_eV": {"r²SCAN": [0.35, 1.65]}, "top_over_the_lowest_form_eV": {"r²SCAN": 3.01}}], "lowest_route_along_[-111]": {"hops_in_a_repeat": 4, "repeat_A": {"[-111]": 9.04, "the normal to [-111]": 0.0}, "highest_hop": 5, "migration_barrier_eV": {"r²SCAN": 2.39, "PBEsol": 1.94, "RPBE": 1.99}}, "lowest_route_along_the_normal_to_[-111]": {"hops_in_a_repeat": 5, "repeat_A": {"[-111]": 4.5, "the normal to [-111]": 7.84}, "highest_hop": 8, "migration_barrier_eV": {"r²SCAN": 3.01, "PBEsol": 2.51, "RPBE": 2.55}}}], "result": {"in the perfect crystal": {"migration_barrier_eV": {"r²SCAN": 0.96, "PBEsol": 0.94, "RPBE": 0.87}}, "along [-111]": {"migration_barrier_eV": {"r²SCAN": 2.39, "PBEsol": 1.94, "RPBE": 1.99}}, "along the normal to [-111]": {"migration_barrier_eV": {"r²SCAN": 3.01, "PBEsol": 2.51, "RPBE": 2.55}}, "segregation_energy_eV_negative_if_bound": {"r²SCAN": -4.96, "PBEsol": -4.17, "RPBE": -4.2}, "easiest_top_over_the_lowest_state_in_the_perfect_crystal_eV": {"r²SCAN": -2.57, "PBEsol": -2.23, "RPBE": -2.21}, "easiest_direction_less_the_perfect_crystal_eV": {"r²SCAN": 1.43, "PBEsol": 1.0, "RPBE": 1.12}, "agreement": "The methods agree on the sign. In r²SCAN, PBEsol and RPBE the migration barrier is higher along the interface. They span 0.43 eV, or 30% of the largest.", "with_the_segregation_energy_counted": {"about": "That difference plus the segregation energy is the change in the activation energy of the flux that this defect carries, while it's dilute and in equilibrium with the perfect crystal. A strongly bound one soon fills its sites, and then gains less. Another defect may carry more.", "easiest_direction_less_the_perfect_crystal_eV": {"r²SCAN": -3.53, "PBEsol": -3.17, "RPBE": -3.08}, "agreement": "The methods agree on the sign. In r²SCAN, PBEsol and RPBE that flux has a lower activation energy along the interface. They span 0.45 eV, or 13% of the largest."}, "log10_rates": {"about": "The common logarithm of (kT/h) exp(−E/kT), per second, with that migration barrier as E. The prefactor is assumed, and entropies and correlation are left out, so it may be off by a few powers of ten. It's for a defect that is already there.", "at_100_C": {"easiest direction": {"r²SCAN": -19.4, "PBEsol": -13.3, "RPBE": -14.0, "spread": 6.1}, "perfect crystal": {"r²SCAN": -0.1, "PBEsol": 0.2, "RPBE": 1.1, "spread": 1.2}}, "at_400_C": {"easiest direction": {"r²SCAN": -4.7, "PBEsol": -1.4, "RPBE": -1.8, "spread": 3.3}, "perfect crystal": {"r²SCAN": 6.0, "PBEsol": 6.1, "RPBE": 6.6, "spread": 0.6}}}}, "structures": {"of": "N as an interstitial, at the interface, relaxed in r²SCAN", "cell_A": [[9.0347, 0.0, 0.0], [4.4959, 7.8367, 0.0], [-0.4958, 0.0552, 24.0466]], "interface_at_z_A": 12.02, "symbols": "Mo Si Si Mo Si Si Mo Si Si Mo Si Si Si Si Si Si Si Si Si Si Si C C C C C C C C C Mo Si Si Mo Si Si Mo Si Si Mo Si Si Mo Si Si Mo Si Si Mo Si Si Mo Si Si Mo Si Si Mo Si Si Mo Si Si Mo Si Si Mo Si Si Mo Si Si Mo Si Si Mo Si Si Mo Si Si Mo Si Si Mo Si Si Mo Si Si Si Si Si Si Si Si Si Si Si C C C C C C C C C Si Si Si Si Si Si Si Si Si C C C C C C C C C Si Si Si Si Si Si Si Si Si C C C C C C C C C N", "lowest_form_A": [[0.6, 0.37, 23.58], [2.88, 1.68, 23.28], [9.58, 2.96, 23.5], [5.13, 0.35, 23.55], [7.33, 1.66, 23.64], [5.14, 2.99, 23.62], [2.84, 4.3, 23.55], [5.07, 5.56, 23.64], [11.91, 6.91, 23.2], [7.38, 4.29, 23.73], [9.64, 5.6, 23.67], [7.32, 6.86, 23.5], [4.45, 2.6, 20.82], [7.48, 7.83, 20.81], [5.95, 5.2, 20.93], [1.46, 2.62, 20.82], [4.48, 7.85, 20.84], [2.94, 5.21, 20.77], [7.46, 2.6, 20.94], [10.46, 7.82, 20.77], [8.96, 5.22, 20.91], [2.94, 1.72, 21.39], [5.98, 6.99, 21.56], [4.38, 4.33, 21.5], [9.02, 1.74, 21.56], [11.99, 6.96, 21.32], [10.52, 4.35, 21.49], [5.92, 1.68, 21.5], [8.99, 6.99, 21.49], [7.46, 4.34, 21.49], [6.71, 6.17, 1.8], [8.97, 7.49, 1.72], [2.19, 0.93, 1.7], [11.23, 6.17, 1.81], [4.47, 7.48, 1.7], [6.71, 0.91, 1.76], [4.45, 2.24, 1.77], [6.72, 3.56, 1.82], [4.42, 4.86, 1.76], [8.98, 2.25, 1.81], [2.22, 3.55, 1.72], [8.97, 4.86, 1.82], [7.83, 4.19, 4.06], [10.1, 5.51, 4.01], [7.81, 6.8, 4.01], [3.31, 4.18, 4.03], [5.58, 5.5, 4.01], [12.33, 6.8, 4.02], [5.58, 0.27, 4.03], [7.85, 1.58, 4.01], [5.55, 2.87, 4.01], [1.06, 0.27, 4.03], [3.33, 1.58, 4.0], [10.08, 2.87, 4.02], [8.95, 2.2, 6.29], [2.17, 3.53, 6.27], [8.93, 4.81, 6.29], [4.43, 2.21, 6.27], [6.7, 3.52, 6.3], [4.41, 4.82, 6.27], [11.19, 6.14, 6.28], [4.42, 7.44, 6.26], [6.69, 0.9, 6.27], [6.67, 6.13, 6.28], [8.95, 7.44, 6.26], [2.16, 0.9, 6.26], [1.01, 0.24, 8.54], [3.3, 1.55, 8.47], [10.03, 2.85, 8.58], [5.55, 0.24, 8.54], [7.82, 1.55, 8.56], [5.55, 2.85, 8.54], [3.27, 4.15, 8.51], [5.54, 5.46, 8.52], [12.3, 6.76, 8.56], [7.81, 4.13, 8.55], [10.07, 5.45, 8.57], [7.77, 6.74, 8.49], [6.63, 6.02, 10.67], [8.94, 7.16, 10.58], [2.1, 1.12, 10.57], [11.21, 6.11, 10.74], [4.43, 7.36, 10.84], [6.61, 0.89, 10.79], [4.39, 2.23, 10.66], [6.61, 3.52, 10.83], [4.42, 4.77, 10.71], [8.94, 2.16, 10.92], [2.19, 3.56, 10.87], [8.91, 4.79, 11.03], [9.01, 5.21, 13.32], [7.56, 2.68, 13.28], [10.57, 7.85, 13.23], [6.08, 5.32, 13.19], [4.52, 2.68, 13.17], [7.56, 7.92, 13.35], [2.96, 5.3, 13.19], [1.46, 2.67, 13.29], [4.54, 7.93, 13.3], [7.5, 4.39, 13.98], [6.03, 1.78, 13.86], [9.04, 7.0, 13.88], [4.52, 4.44, 13.8], [3.01, 1.82, 13.9], [6.05, 7.05, 13.91], [10.54, 4.39, 13.94], [9.03, 1.8, 14.0], [12.08, 7.03, 13.91], [9.02, 6.99, 15.79], [7.5, 4.38, 15.83], [6.02, 1.78, 15.78], [6.01, 7.01, 15.81], [4.51, 4.4, 15.74], [3.0, 1.79, 15.78], [12.04, 7.01, 15.8], [10.52, 4.38, 15.81], [9.02, 1.79, 15.87], [7.51, 6.12, 16.45], [5.99, 3.51, 16.43], [4.5, 0.9, 16.4], [4.51, 6.13, 16.42], [3.01, 3.52, 16.41], [1.51, 0.91, 16.44], [10.52, 6.13, 16.41], [9.01, 3.52, 16.48], [7.51, 0.91, 16.45], [4.49, 0.89, 18.29], [7.48, 6.1, 18.34], [5.98, 3.5, 18.34], [1.49, 0.89, 18.32], [4.48, 6.11, 18.31], [2.98, 3.5, 18.29], [7.5, 0.89, 18.33], [10.49, 6.11, 18.3], [8.98, 3.5, 18.36], [7.48, 7.84, 18.94], [5.96, 5.24, 19.0], [4.48, 2.62, 18.94], [4.49, 7.86, 18.95], [2.97, 5.24, 18.9], [1.47, 2.63, 18.94], [10.48, 7.85, 18.9], [9.0, 5.24, 18.99], [7.48, 2.61, 19.01], [7.7, 8.02, 11.58]], "top_of_the_easiest_route_A": [[0.6, 0.37, 23.58], [2.88, 1.68, 23.28], [9.58, 2.96, 23.5], [5.13, 0.35, 23.55], [7.33, 1.66, 23.64], [5.14, 2.99, 23.62], [2.84, 4.3, 23.55], [5.07, 5.56, 23.64], [11.91, 6.91, 23.2], [7.38, 4.29, 23.73], [9.64, 5.6, 23.67], [7.32, 6.86, 23.5], [4.45, 2.6, 20.82], [7.48, 7.83, 20.81], [5.95, 5.2, 20.93], [1.46, 2.62, 20.82], [4.48, 7.85, 20.84], [2.94, 5.21, 20.77], [7.46, 2.6, 20.94], [10.46, 7.82, 20.77], [8.96, 5.22, 20.91], [2.94, 1.72, 21.39], [5.98, 6.99, 21.56], [4.38, 4.33, 21.5], [9.02, 1.74, 21.56], [11.99, 6.96, 21.32], [10.52, 4.35, 21.49], [5.92, 1.68, 21.5], [8.99, 6.99, 21.49], [7.46, 4.34, 21.49], [6.72, 6.17, 1.8], [8.98, 7.49, 1.73], [2.2, 0.94, 1.7], [11.24, 6.17, 1.8], [4.47, 7.49, 1.7], [6.72, 0.91, 1.76], [4.46, 2.25, 1.77], [6.73, 3.56, 1.82], [4.43, 4.86, 1.76], [8.99, 2.25, 1.8], [2.23, 3.55, 1.73], [8.98, 4.86, 1.82], [7.85, 4.2, 4.06], [10.12, 5.51, 4.01], [7.83, 6.8, 4.02], [3.33, 4.19, 4.03], [5.59, 5.51, 4.01], [12.35, 6.8, 4.02], [5.6, 0.28, 4.03], [7.87, 1.59, 4.02], [5.57, 2.88, 4.02], [1.08, 0.28, 4.03], [3.34, 1.59, 4.0], [10.1, 2.88, 4.02], [8.98, 2.22, 6.29], [2.2, 3.53, 6.28], [8.96, 4.82, 6.3], [4.46, 2.22, 6.27], [6.73, 3.53, 6.3], [4.43, 4.82, 6.28], [11.22, 6.14, 6.28], [4.45, 7.45, 6.26], [6.72, 0.91, 6.27], [6.7, 6.14, 6.27], [8.97, 7.45, 6.26], [2.19, 0.91, 6.26], [1.04, 0.24, 8.51], [3.33, 1.55, 8.5], [10.08, 2.85, 8.61], [5.59, 0.25, 8.51], [7.86, 1.58, 8.55], [5.59, 2.87, 8.54], [3.31, 4.15, 8.5], [5.57, 5.47, 8.54], [12.34, 6.77, 8.54], [7.85, 4.16, 8.56], [10.11, 5.46, 8.57], [7.8, 6.77, 8.49], [6.66, 6.1, 10.71], [8.98, 7.21, 10.62], [2.17, 0.9, 10.64], [11.26, 6.11, 10.71], [4.46, 7.38, 10.85], [6.73, 0.9, 10.71], [4.45, 2.24, 10.67], [6.69, 3.5, 10.87], [4.44, 4.79, 10.73], [9.0, 2.17, 10.91], [2.23, 3.51, 10.88], [8.97, 4.83, 11.04], [8.99, 5.2, 13.37], [7.5, 2.68, 13.29], [10.38, 7.88, 13.19], [6.05, 5.3, 13.2], [4.48, 2.7, 13.18], [7.63, 7.91, 13.3], [2.92, 5.3, 13.19], [1.46, 2.66, 13.28], [4.49, 7.91, 13.29], [7.47, 4.38, 13.98], [5.98, 1.79, 13.87], [9.01, 6.92, 14.02], [4.49, 4.45, 13.82], [2.98, 1.81, 13.9], [6.03, 7.06, 13.86], [10.52, 4.38, 13.95], [9.0, 1.79, 13.95], [11.99, 7.05, 13.86], [8.99, 6.96, 15.85], [7.48, 4.37, 15.84], [5.99, 1.77, 15.77], [6.0, 7.0, 15.79], [4.48, 4.4, 15.74], [2.98, 1.78, 15.78], [12.0, 7.01, 15.77], [10.51, 4.37, 15.82], [9.0, 1.78, 15.83], [7.47, 6.11, 16.47], [5.97, 3.5, 16.44], [4.48, 0.89, 16.41], [4.48, 6.13, 16.4], [2.99, 3.51, 16.42], [1.48, 0.9, 16.43], [10.51, 6.11, 16.44], [8.99, 3.51, 16.47], [7.49, 0.9, 16.43], [4.47, 0.88, 18.29], [7.46, 6.09, 18.36], [5.97, 3.49, 18.34], [1.47, 0.89, 18.31], [4.47, 6.11, 18.3], [2.97, 3.49, 18.29], [7.49, 0.88, 18.32], [10.49, 6.1, 18.31], [8.97, 3.5, 18.36], [7.47, 7.84, 18.94], [5.95, 5.24, 19.0], [4.47, 2.62, 18.95], [4.47, 7.86, 18.94], [2.96, 5.23, 18.91], [1.46, 2.63, 18.94], [10.47, 7.84, 18.91], [8.99, 5.24, 19.0], [7.47, 2.6, 19.01], [8.84, 8.3, 11.97]]}, "notes_on_the_results": {"doubts": ["For N as an interstitial, at the interface: at its highest point along the normal to [-111] the two sides have sheared by 0.4 Å, which one defect couldn't do to a wide interface, so that barrier may depend on the cell's width."]}, "run_times": ["search for forms and paths on the learned potential PET-MAD (145 atoms): 1,859 s on 16 vCPUs (Intel Xeon).", "r²SCAN relaxations of forms, paths and saddles in the DFT code, 12 runs (145 atoms): 14 to 114 s each on one H100.", "force constants on the learned potential PET-MAD, from which DFT's optimiser starts, 8 runs (145 atoms): 33 to 160 s each on 8 vCPUs (AMD EPYC, Intel Xeon).", "search for forms and paths on the learned potential PET-MAD, 24 runs (82 to 145 atoms): 2 to 1,494 s each on 8 vCPUs (AMD EPYC, Intel Xeon).", "r²SCAN single point, with a search for lower electronic states, in the DFT code, 17 runs (145 to 433 atoms): 34 to 118 s each on one H100.", "PBEsol stresses of the perfect crystal, for its lattice, in the DFT code (3 atoms): 20 s on 16 vCPUs (AMD EPYC).", "PBEsol single point, with a search for lower electronic states, in the DFT code, 5 runs (145 to 433 atoms): 20 to 38 s each on one H100.", "RPBE stresses of the perfect crystal, for its lattice, in the DFT code (3 atoms): 19 s on 16 vCPUs (AMD EPYC).", "RPBE single point, with a search for lower electronic states, in the DFT code, 5 runs (145 to 433 atoms): 21 to 40 s each on one H100.", "r²SCAN single point, with a search for lower electronic states, in the DFT code (144 atoms): 616 s on 16 vCPUs (Intel Xeon 6975P-C).", "PBEsol single point, with a search for lower electronic states, in the DFT code (144 atoms): 240 s on 16 vCPUs (AMD EPYC).", "RPBE single point, with a search for lower electronic states, in the DFT code (144 atoms): 173 s on 16 vCPUs (AMD EPYC).", "r²SCAN relaxations of forms, paths and saddles in the DFT code, 17 runs (82 atoms): 27 to 2,295 s each on 8 vCPUs (AMD EPYC, Intel Xeon).", "r²SCAN single point, with a search for lower electronic states, in the DFT code, 6 runs (81 to 82 atoms): 309 to 821 s each on 8 vCPUs (AMD EPYC, Intel Xeon).", "PBEsol single point, with a search for lower electronic states, in the DFT code, 4 runs (81 to 82 atoms): 153 to 336 s each on 8 vCPUs (AMD EPYC, Intel Xeon).", "RPBE single point, with a search for lower electronic states, in the DFT code, 4 runs (81 to 82 atoms): 123 to 181 s each on 8 vCPUs (AMD EPYC).", "r²SCAN relaxation (82 atoms): 100 s on 8 vCPUs (AMD EPYC).", "rev-vdW-DF2 stresses of the perfect crystal, for its lattice, in the DFT code (3 atoms): 36 s on 16 vCPUs (Intel Xeon).", "rev-vdW-DF2 single point, with a search for lower electronic states, in the DFT code, 2 runs (81 to 82 atoms): 142 to 218 s each on 8 vCPUs (AMD EPYC, Intel Xeon).", "r²SCAN relaxation (433 atoms): 20 s on one H100.", "rev-vdW-DF2 single point, with a search for lower electronic states, in the DFT code, 2 runs (432 to 433 atoms): 28 to 55 s each on one H100."]}